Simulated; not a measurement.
{"formula": "CsEuTaS4", "space_group": "P2_1/m", "property": "magnetic ground state among collinear orders", "method": {"name": "r²SCAN+rVV10", "program": "dft", "known_error": "On compounds whose moments are Eu's in our tests, it told rightly whether a magnet has a net moment or is an antiferromagnet in 40 of 65, gave a net moment to 25 of the 51 antiferromagnets, and gave moments to all 6 that have no magnetic order. Its competing phases and elements may have used any of our builds. Put on one zero, their energies agreed within 0.13 meV per atom in nine of ten, but about one magnetic run in fifty ended in another state."}, "notes": ["The moments are spins alone, and a site's is that within a sphere whose radius is about 0.4 of its atom's shortest bond.", "The values with spin–orbit coupling rest on a further run, with no atom moved and the spins started along c. All the others leave it out.", "r²SCAN can make the volume of a compound of divalent Eu 5% too small.", "r²SCAN puts europium's filled 4f states too high, so the real gap may be much wider than r²SCAN's.", "With spin–orbit coupling a gap in r²SCAN+rVV10 is usually too narrow, so it needn't be nearer the real one than the gap without."], "caution": "Some of these results are doubtful; see the notes after them.", "values": {"magnetic_order": "ferromagnetic", "kind_of_order_is_decided_in_this_method": false, "net_moment_μB_per_formula_unit": 7.0, "magnetisation_T": 0.39, "site_moments_μB": {"Eu": 6.79, "Ta": 0.04}, "with_spin_orbit": {"sizes_of_spin_moments_μB": {"Eu": 6.76}, "net_spin_moment_μB_per_formula_unit": 6.98}, "without_it_on_the_same_k_points": {"sizes_of_spin_moments_μB": {"Eu": 6.79}, "net_spin_moment_μB_per_formula_unit": 7.0}, "list_of_orders": [{"order": "parallel spins", "energy_meV_per_magnetic_atom": 0}, {"order": "spins opposed in none of the Eu–Eu pairs at 4.53 Å, none at 5.33 Å, none at 6.88 Å and all at 8.89 Å", "energy_meV_per_magnetic_atom": 0.0}, {"order": "spins opposed in half of the Eu–Eu pairs at 4.53 Å, half at 5.33 Å, all at 6.88 Å and half at 8.89 Å", "energy_meV_per_magnetic_atom": 0.7}, {"order": "spins opposed in all of the Eu–Eu pairs at 4.53 Å, all at 5.33 Å, none at 6.88 Å and none at 8.89 Å", "energy_meV_per_magnetic_atom": 0.9}]}, "structure": {"cell": {"a": 6.81, "b": 6.882, "c": 9.465, "beta": 108.49}, "sites": [["Cs", "2e", 0.2244, 0.25, 0.4364], ["Eu", "2e", 0.2724, 0.25, 0.9536], ["Ta", "2e", 0.7117, 0.25, 0.8276], ["S", "2e", 0.9115, 0.25, 0.6754], ["S", "2e", 0.9161, 0.25, 0.0679], ["S", "4f", 0.5081, 0.008, 0.2112]], "relaxed_in": "r²SCAN+rVV10", "starting_structure": "a guess, made by putting other elements into another crystal's structure, and relaxing or resizing it with learned potentials"}, "ground_state": {"method": "r²SCAN+rVV10", "program": "dft", "energy_above_hull_meV_per_atom": 21}, "notes_on_the_results": {"notes": ["By their coarse meshes of k-points, the list's energies can be several meV off.", "The lowest orders that were compared lie within 1 meV per magnetic atom of each other, so in this method the crystal would order only below about 10 K, if at all, unless other pairs of spins couple more strongly.", "The magnetic order is undecided, since the lowest states are too close to rank with confidence. One of them has opposed spins and no net moment, and the values are for another. The pairs that S bridges at over 140° are Eu–S–Eu at 6.88 Å (141°).", "This is the lowest state found from ten collinear starts. The list's distances and energies, per Eu, are from rougher runs with fewer k-points, on the structure relaxed from parallel spins. With the full k-points, and relaxed only where that promised a gain, the best other state lies within 0.1 meV per Eu of it. In the rougher runs, an opposed order at +0.9 meV per Eu has a gap in r²SCAN+rVV10 that is 0.05 eV wider than parallel spins'. The list leaves out further states, from +0.9 up."]}}